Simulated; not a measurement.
{"material": "Pm-3m LuPd(110) on Pnma InSbS₃(001)", "family": "metals on semiconductors and insulators", "design": {"substrate": "InSbS3", "film": "LuPd", "fit": 1}, "method": "One abrupt interface between two stoichiometric slabs in vacuum, at 0 K, with the film strained to the substrate. Indices are on the axes of each space group's standard setting. Each crystal was relaxed beforehand in r²SCAN+rVV10 in VASP. The learned potential PET-MAD ranked its faces and endings, and with D3 chose the arrangement, and but for magnetic metals and some other magnets set the film's thinning and inner displacements and each slab's far face, which DFT holds as they are. r²SCAN+rVV10 in our DFT code (PAW, 480 eV, dipole correction) relaxed up to 6 Å on each side of the interface, and the same atoms of each slab alone, for up to three pairs of endings. The values are those of the pair with the highest work of separation less the cost of its two cuts, which is the potential's less what the bare slabs gain in DFT. Band edges are those of the unstrained bulk crystals in HSE06, plus any spin–orbit shift from r²SCAN in VASP, lined up by the atoms' potentials in each slab's middle, and followed to the interface along any field there.", "check_against_measurements": {"summary": "The barriers were compared with published measurements on 249 pairs, whatever face was measured and with a pair's two barriers related by its measured gap, and were 0.45 eV off for electrons and 0.53 for holes (root mean square), with the largest misses on wide gaps. Their differences between two substrates under one metal beat predicting none, though for electrons only narrowly without the gaps of over 5 eV, but those between two metals on one substrate didn't: they were 0.44 eV off against 0.38, though 70% of those measured at 0.2 eV or more had the right sign. The works were compared with those of 62 pairs, mostly from liquid drops on ceramics or glass and then raised by 28% (the median by which the solid metals' calculated surface energies exceed their liquids' measured surface tensions), and were 0.76 J/m² too high on average, most of all on nitrides, SiC and diamond, and their differences were worse than predicting none (1.04 against 0.54 J/m²). The dipole is unchecked. Where two metals' barriers were calculated to differ by 0.65 eV or more, the measured difference was typically a third of that, so a ranking of metals is the calculation's, and may not hold in real contacts. The 25 electron barriers that were calculated at 0.6 eV or less, with 1.5 eV or more for holes, were 0.5 eV too low on average. About a fifth of the library was added after this comparison: most of its magnets, ordered alloys and semimetals, every crystal of over 24 atoms, and those with Pr, Nd or a noble gas. Eleven electron barriers with those metals, seven of them Cr's, were then 0.77 eV off, or 0.43 without Cr on BN, which was 2.2 eV too low. Three more were stopped unfinished.", "properties": {"electron barrier": {"bar": "missed, with an error in a change of substrate of 0.63 eV, against a bar of 0.40 and 1.31 for predicting no change", "least_change_taken_as_resolved": "0.65 eV"}, "hole barrier": {"bar": "missed, with an error in a change of substrate of 0.80 eV, against a bar of 0.40 and 1.71 for predicting no change", "least_change_taken_as_resolved": "0.8 eV"}}, "failed": {"a barrier's change between two metals on one substrate": "an error of 0.44 eV, against a bar of 0.40 and 0.38 for predicting no change", "work of separation": "an error in a change of 1.04 J/m², against a bar of 0.45 and 0.54 for predicting no change"}}, "known_limit": "Against measurements of liquid metals on crystals with a gap, this method's works of separation did worse than predicting no change. They are those of ideal, clean faces, and can be many times the measured ones, above all on diamond, SiC and nitrides. Where our DFT code holds a lanthanide's 4f shell in the core, it uses pslibrary's PAW files with an added f projector. That projector was set by agreement with VASP, so a repeat in VASP isn't wholly independent.", "warnings": ["The 4f electrons of Lu are held in the core, as for a trivalent atom, by pslibrary's PAW files with an added f projector that was set by agreement with VASP.", "Nothing tests how far the two crystals would react in time, or whether this interface could be grown. Other faces, endings or oxygen contents can give very different values."], "caution": "Some of these results are doubtful; see the notes after them.", "substrate": {"formula": "InSbS3", "space_group": "Pnma", "lattice_lengths_A": [9.315, 3.827, 13.332], "face": "(001)", "cells_in_the_ending": 1, "outer_planes_before_relaxing": "S, Sb at 0.8 Å, S at 1.2 Å, In at 2.2 Å", "on_the_relaxed_bare_face": "each element's outermost atom lies at a depth of 0.0 Å for S, 0.9 Å for Sb and 2.0 Å for In", "hse06_gap_eV": 2.15, "r2scan_rvv10_gap_without_spin_orbit_coupling_eV": 1.7, "spin_orbit_coupling_included": true, "bare_ionisation_energy_eV": 6.54, "bare_electron_affinity_eV": 4.38}, "film": {"formula": "LuPd", "space_group": "Pm-3m", "lattice_lengths_A": [3.395, 3.395, 3.395], "face": "(110)", "cells_in_the_ending": 1, "outer_planes_before_relaxing": "LuPd, LuPd at 2.4 Å", "on_the_relaxed_bare_face": "each element's outermost atom lies at a depth of 0.0 Å for Lu and 0.3 Å for Pd", "note": "The lattice lengths are the unstrained crystal's, and the bare levels the strained film's.", "bare_work_function_eV": 3.56}, "fit": "9 cells of LuPd(110) on 4 of InSbS₃(001), with [001] along [1-10], in 142.6 Å² and 210 atoms; the film is strained by +1.8% and −4.5% in the plane and +1.7% along its normal", "values": {"electron_barrier_eV": 0.17, "hole_barrier_eV": 1.98, "work_of_separation_J_per_m2": 1.76, "shortest_distance_across_A": 2.48, "interface_dipole_eV": -1.0}, "standard_errors": {"electron_barrier_eV": 0.2, "hole_barrier_eV": 0.2, "interface_dipole_eV": 0.2}, "definitions": {"electron_barrier_eV": "The substrate's conduction edge less the Fermi level.", "hole_barrier_eV": "The Fermi level less the substrate's valence edge.", "work_of_separation_J_per_m2": "The energy to part the interface into two relaxed slabs, with the film still strained.", "shortest_distance_across_A": "The shortest distance between an atom of the substrate and one of the film.", "interface_dipole_eV": "How far joining raises the film's levels against the substrate's, from where a common vacuum level puts them.", "standard_errors": "Rough allowances for tied endings, a field in a slab, charge in r²SCAN's bands or a semimetal's gap on the k-mesh. They aren't statistical, and leave out the method's own error."}, "search": ["the learned potential PET-MAD, with D3's dispersion, relaxed 32 placings, and has a work of separation of 1.81 J/m² for this one", "InSbS₃ ends, before relaxing and in one cell of its face, in S, Sb at 0.8 Å, S at 1.2 Å, In at 2.2 Å", "LuPd ends, before relaxing and in one cell of its face, in LuPd, LuPd at 2.4 Å"], "other_endings": [], "bonding": "shortest distance across 2.48 Å (Pd–S, the film's atom first); contacts within 1.17 times their covalent radii and 0.7 Å of both atoms' shortest: Pd–S 2.8 per nm² at 2.48–2.76 Å, Lu–S 10.5 per nm² at 2.49–2.79 Å, Pd–Sb 3.5 per nm² at 2.57–2.89 Å, Lu–Sb 4.9 per nm² at 3.02–3.17 Å", "structure": {"cell_A": [[3.827, 9.315, 0.0], [-11.481, 9.315, 0.0], [0.0, 0.0, 44.8]], "symbols": "S Sb S In S S In S Sb S S Sb S In S S In S Sb S S Sb S In S S In S Sb S S Sb S In S S In S Sb S S Sb S In S S In S Sb S S Sb S In S S In S Sb S S Sb S In S S In S Sb S S Sb S In S S In S Sb S S Sb S In S S In S Sb S S Sb S In S S In S Sb S S Sb S In S S In S Sb S S Sb S In S S In S Sb S Lu Pd Lu Pd Lu Pd Lu Pd Lu Pd Lu Pd Lu Pd Lu Pd Lu Pd Lu Pd Lu Pd Lu Pd Lu Pd Lu Pd Lu Pd Lu Pd Lu Pd Lu Pd Lu Pd Lu Pd Lu Pd Lu Pd Lu Pd Lu Pd Lu Pd Lu Pd Lu Pd Lu Pd Lu Pd Lu Pd Lu Pd Lu Pd Lu Pd Lu Pd Lu Pd Lu Pd Lu Pd Lu Pd Lu Pd Lu Pd Lu Pd Lu Pd Lu Pd Lu Pd Lu Pd", "substrate_atoms": 120, "positions_from_the_learned_potential_A": [[-8.61, 7.65, 7.12], [-10.52, 9.11, 8.05], [-6.7, 13.84, 8.24], [-4.78, 15.28, 9.13], [-4.78, 10.77, 9.68], [-6.69, 17.09, 10.1], [-6.69, 12.61, 10.46], [-4.78, 14.03, 11.4], [-4.78, 9.54, 11.87], [-6.7, 11.09, 12.61], [-6.7, 15.74, 13.76], [-4.78, 14.21, 14.55], [-4.78, 9.35, 14.96], [-6.7, 17.23, 15.92], [-6.7, 12.49, 16.3], [-4.78, 15.45, 16.74], [-4.78, 10.71, 17.12], [-10.52, 9.28, 18.08], [-6.7, 13.73, 18.49], [-4.78, 12.2, 19.27], [-8.61, 7.54, 20.43], [-10.5, 9.16, 21.07], [-6.62, 13.94, 21.69], [-4.87, 15.5, 22.7], [-4.75, 11.1, 23.02], [-6.69, 17.24, 23.26], [-6.88, 12.43, 23.72], [-4.65, 14.12, 25.23], [-4.8, 9.44, 24.85], [-6.58, 11.14, 26.05], [-4.78, 7.65, 7.12], [-6.69, 9.11, 8.05], [-2.87, 13.84, 8.24], [-4.78, 5.96, 9.13], [-0.96, 10.77, 9.68], [-6.69, 7.77, 10.1], [-2.87, 12.61, 10.46], [-4.78, 4.71, 11.4], [-0.96, 9.54, 11.87], [-2.87, 11.09, 12.61], [-6.7, 6.43, 13.76], [-4.78, 4.9, 14.55], [-0.96, 9.35, 14.96], [-6.7, 7.91, 15.92], [-2.87, 12.49, 16.3], [-4.78, 6.14, 16.74], [-0.96, 10.71, 17.12], [-6.7, 9.28, 18.08], [-2.87, 13.73, 18.49], [-0.96, 12.2, 19.27], [-4.78, 7.54, 20.43], [-6.73, 9.14, 20.97], [-2.88, 14.09, 21.91], [-4.87, 6.26, 22.84], [-1.08, 11.05, 22.9], [-6.6, 8.09, 23.43], [-2.83, 12.74, 24.07], [-5.08, 5.29, 25.26], [-0.86, 9.29, 24.67], [-2.77, 11.14, 26.11], [2.87, 7.65, 7.12], [0.96, 9.11, 8.05], [0.96, 4.52, 8.24], [-8.61, 15.28, 9.13], [-8.61, 10.77, 9.68], [0.96, 7.77, 10.1], [0.96, 3.29, 10.46], [-8.61, 14.03, 11.4], [-8.61, 9.54, 11.87], [-10.52, 11.09, 12.61], [0.96, 6.43, 13.76], [-8.61, 14.21, 14.55], [-8.61, 9.35, 14.96], [0.96, 7.91, 15.92], [0.96, 3.18, 16.3], [-8.61, 15.45, 16.74], [-8.61, 10.71, 17.12], [0.96, 9.28, 18.08], [0.96, 4.42, 18.49], [-8.61, 12.2, 19.27], [2.87, 7.54, 20.43], [0.96, 9.12, 20.81], [0.91, 4.79, 22.02], [-8.46, 15.43, 22.64], [-8.58, 10.75, 23.01], [0.83, 8.05, 23.36], [1.01, 2.85, 23.6], [-8.03, 14.37, 24.88], [-9.59, 8.01, 26.16], [0.81, 3.4, 26.02], [-0.96, 7.65, 7.12], [-2.86, 9.11, 8.05], [-2.87, 4.52, 8.24], [-0.95, 5.96, 9.13], [-0.96, 1.45, 9.68], [-2.87, 7.77, 10.1], [-2.87, 3.29, 10.46], [-0.95, 4.71, 11.4], [2.87, 9.54, 11.87], [0.96, 11.09, 12.61], [-2.87, 6.43, 13.76], [-0.96, 4.9, 14.55], [2.87, 9.35, 14.96], [-2.87, 7.91, 15.92], [-2.87, 3.18, 16.3], [-0.96, 6.14, 16.74], [-0.96, 1.4, 17.12], [-2.87, 9.28, 18.08], [-2.87, 4.42, 18.49], [-0.96, 2.89, 19.27], [-0.96, 7.54, 20.43], [-2.87, 9.17, 20.76], [-2.87, 4.87, 22.0], [-0.95, 6.21, 22.97], [-0.88, 1.48, 22.75], [-2.86, 8.19, 23.38], [-2.75, 2.87, 23.43], [-1.43, 5.92, 25.55], [2.83, 8.89, 25.98], [-2.75, 2.41, 25.88], [-8.92, 14.53, 37.68], [-6.16, 15.05, 37.39], [-6.8, 13.49, 35.14], [-8.29, 16.07, 35.3], [-8.92, 14.52, 32.76], [-6.16, 15.04, 32.76], [-6.81, 13.51, 30.3], [-8.35, 15.93, 30.59], [-9.03, 14.45, 27.25], [-5.97, 15.12, 28.06], [-4.67, 12.46, 37.68], [-1.91, 12.98, 37.39], [-2.55, 11.42, 35.14], [-4.03, 14.0, 35.3], [-4.67, 12.45, 32.76], [-1.91, 12.97, 32.76], [-2.53, 11.45, 30.37], [-4.05, 13.9, 30.08], [-4.72, 12.51, 27.45], [-1.97, 13.02, 28.15], [-0.42, 10.39, 37.68], [-1.49, 1.59, 37.39], [1.71, 9.35, 35.14], [0.22, 11.94, 35.3], [-0.42, 10.38, 32.76], [-1.48, 1.58, 32.76], [1.6, 9.43, 30.4], [0.22, 12.03, 30.05], [-0.47, 10.56, 27.63], [-1.4, 1.39, 28.09], [-7.65, 17.63, 37.68], [-8.72, 8.84, 37.39], [-5.52, 16.59, 35.14], [-10.84, 9.87, 35.3], [-7.65, 17.62, 32.76], [-8.71, 8.83, 32.76], [-5.37, 16.4, 30.49], [-10.85, 10.02, 30.39], [-7.63, 17.38, 28.52], [-8.46, 8.5, 28.43], [-7.22, 6.25, 37.68], [-4.46, 6.77, 37.39], [-5.1, 5.21, 35.14], [-6.58, 7.8, 35.3], [-7.22, 6.24, 32.76], [-4.46, 6.76, 32.76], [-5.12, 5.28, 30.24], [-6.51, 7.85, 30.42], [-7.01, 6.15, 27.03], [-4.45, 7.04, 28.11], [-2.97, 4.18, 37.68], [-0.21, 4.7, 37.39], [-0.85, 3.14, 35.14], [-2.33, 5.73, 35.3], [-2.97, 4.17, 32.76], [-0.21, 4.69, 32.76], [-0.87, 3.19, 30.23], [-2.35, 5.68, 29.96], [-3.25, 4.61, 27.07], [-0.37, 4.67, 27.95], [-10.2, 11.42, 37.68], [-7.44, 11.94, 37.39], [-8.07, 10.38, 35.14], [-9.56, 12.97, 35.3], [-10.2, 11.42, 32.76], [-7.43, 11.93, 32.76], [-8.07, 10.44, 30.42], [-9.58, 12.97, 30.02], [-10.06, 10.91, 27.64], [-7.53, 12.09, 28.16], [-5.95, 9.35, 37.68], [-3.19, 9.87, 37.39], [-3.82, 8.31, 35.14], [-5.31, 10.9, 35.3], [-5.95, 9.35, 32.76], [-3.18, 9.86, 32.76], [-3.74, 8.3, 30.42], [-5.29, 10.95, 30.17], [-6.0, 9.39, 27.91], [-3.23, 9.81, 28.19], [-1.7, 7.28, 37.68], [1.06, 7.8, 37.39], [0.43, 6.24, 35.14], [-1.06, 8.83, 35.3], [-1.69, 7.28, 32.76], [1.07, 7.79, 32.76], [0.39, 6.24, 30.2], [-1.04, 8.89, 30.1], [-1.6, 7.37, 27.65], [1.1, 8.01, 27.98]], "relaxed_positions_A": [[-8.61, 7.65, 7.12], [-10.52, 9.11, 8.05], [-6.7, 13.84, 8.24], [-4.78, 15.28, 9.13], [-4.78, 10.77, 9.68], [-6.69, 17.09, 10.1], [-6.69, 12.61, 10.46], [-4.78, 14.03, 11.4], [-4.78, 9.54, 11.87], [-6.7, 11.09, 12.61], [-6.7, 15.74, 13.76], [-4.78, 14.21, 14.55], [-4.78, 9.35, 14.96], [-6.7, 17.23, 15.92], [-6.7, 12.49, 16.3], [-4.78, 15.45, 16.74], [-4.78, 10.71, 17.12], [-10.52, 9.28, 18.08], [-6.7, 13.73, 18.49], [-4.78, 12.2, 19.27], [-8.61, 7.54, 20.43], [-10.51, 9.1, 21.16], [-6.68, 13.93, 21.61], [-4.84, 15.38, 22.62], [-4.76, 10.96, 22.98], [-6.63, 17.13, 23.29], [-6.84, 12.34, 23.61], [-4.53, 13.95, 25.1], [-4.54, 9.36, 24.89], [-6.51, 11.13, 26.1], [-4.78, 7.65, 7.12], [-6.69, 9.11, 8.05], [-2.87, 13.84, 8.24], [-4.78, 5.96, 9.13], [-0.96, 10.77, 9.68], [-6.69, 7.77, 10.1], [-2.87, 12.61, 10.46], [-4.78, 4.71, 11.4], [-0.96, 9.54, 11.87], [-2.87, 11.09, 12.61], [-6.7, 6.43, 13.76], [-4.78, 4.9, 14.55], [-0.96, 9.35, 14.96], [-6.7, 7.91, 15.92], [-2.87, 12.49, 16.3], [-4.78, 6.14, 16.74], [-0.96, 10.71, 17.12], [-6.7, 9.28, 18.08], [-2.87, 13.73, 18.49], [-0.96, 12.2, 19.27], [-4.78, 7.54, 20.43], [-6.72, 9.05, 21.18], [-2.86, 14.04, 21.79], [-4.8, 6.21, 22.72], [-1.1, 10.89, 22.86], [-6.66, 7.91, 23.44], [-2.71, 12.56, 23.87], [-5.01, 5.14, 25.1], [1.14, 8.29, 26.86], [-2.82, 10.95, 26.06], [2.87, 7.65, 7.12], [0.96, 9.11, 8.05], [0.96, 4.52, 8.24], [-8.61, 15.28, 9.13], [-8.61, 10.77, 9.68], [0.96, 7.77, 10.1], [0.96, 3.29, 10.46], [-8.61, 14.03, 11.4], [-8.61, 9.54, 11.87], [-10.52, 11.09, 12.61], [0.96, 6.43, 13.76], [-8.61, 14.21, 14.55], [-8.61, 9.35, 14.96], [0.96, 7.91, 15.92], [0.96, 3.18, 16.3], [-8.61, 15.45, 16.74], [-8.61, 10.71, 17.12], [0.96, 9.28, 18.08], [0.96, 4.42, 18.49], [-8.61, 12.2, 19.27], [2.87, 7.54, 20.43], [0.95, 9.04, 21.21], [0.88, 4.74, 22.02], [-8.59, 15.49, 22.64], [-8.61, 10.67, 23.15], [1.01, 7.95, 23.46], [0.99, 2.84, 23.61], [-7.84, 14.34, 24.74], [-9.31, 7.99, 26.19], [0.87, 3.5, 26.06], [-0.96, 7.65, 7.12], [-2.86, 9.11, 8.05], [-2.87, 4.52, 8.24], [-0.95, 5.96, 9.13], [-0.96, 1.45, 9.68], [-2.87, 7.77, 10.1], [-2.87, 3.29, 10.46], [-0.95, 4.71, 11.4], [2.87, 9.54, 11.87], [0.96, 11.09, 12.61], [-2.87, 6.43, 13.76], [-0.96, 4.9, 14.55], [2.87, 9.35, 14.96], [-2.87, 7.91, 15.92], [-2.87, 3.18, 16.3], [-0.96, 6.14, 16.74], [-0.96, 1.4, 17.12], [-2.87, 9.28, 18.08], [-2.87, 4.42, 18.49], [-0.96, 2.89, 19.27], [-0.96, 7.54, 20.43], [-2.84, 9.13, 20.99], [-2.75, 4.83, 22.07], [-0.89, 6.28, 23.1], [-0.9, 1.58, 22.58], [-2.93, 8.07, 23.35], [-2.89, 2.74, 23.43], [-1.51, 5.96, 25.64], [3.52, 9.5, 25.69], [-2.72, 2.34, 25.92], [-9.04, 14.51, 37.78], [-6.28, 15.03, 37.49], [-6.91, 13.47, 35.24], [-8.4, 16.06, 35.4], [-9.03, 14.5, 32.85], [-6.27, 15.02, 32.85], [-6.87, 13.5, 30.31], [-8.29, 15.97, 30.74], [-8.51, 13.99, 27.12], [-5.75, 15.17, 28.12], [-4.78, 12.44, 37.78], [-2.02, 12.96, 37.49], [-2.66, 11.4, 35.24], [-4.14, 13.99, 35.4], [-4.78, 12.43, 32.85], [-2.02, 12.95, 32.85], [-2.66, 11.44, 30.41], [-4.14, 13.85, 30.19], [-4.64, 12.44, 27.44], [-1.97, 13.12, 28.25], [-0.53, 10.37, 37.78], [-1.6, 1.58, 37.49], [1.59, 9.33, 35.24], [0.11, 11.92, 35.4], [-0.53, 10.36, 32.85], [-1.59, 1.57, 32.85], [1.49, 9.23, 30.33], [0.11, 11.87, 30.26], [-0.63, 10.7, 27.63], [-1.46, 1.24, 28.12], [-7.76, 17.62, 37.78], [-8.83, 8.82, 37.49], [-5.63, 16.58, 35.24], [-10.95, 9.85, 35.4], [-7.76, 17.61, 32.85], [-8.82, 8.81, 32.85], [-5.45, 16.44, 30.56], [-10.96, 9.8, 30.46], [-7.65, 17.3, 28.32], [-8.55, 8.67, 28.57], [-7.33, 6.23, 37.78], [-4.58, 6.75, 37.49], [-5.21, 5.19, 35.24], [-6.7, 7.78, 35.4], [-7.33, 6.22, 32.85], [-4.57, 6.74, 32.85], [-5.25, 5.27, 30.37], [-6.59, 7.91, 30.54], [-6.88, 6.04, 26.78], [-4.5, 6.94, 28.17], [-3.08, 4.16, 37.78], [-0.32, 4.68, 37.49], [-0.96, 3.12, 35.24], [-2.44, 5.71, 35.4], [-3.08, 4.15, 32.85], [-0.32, 4.67, 32.85], [-0.97, 3.02, 30.27], [-2.53, 5.45, 29.83], [-3.25, 4.6, 26.99], [-0.42, 4.51, 28.09], [-10.31, 11.41, 37.78], [-7.55, 11.93, 37.49], [-8.19, 10.37, 35.24], [-9.67, 12.95, 35.4], [-10.31, 11.4, 32.85], [-7.55, 11.92, 32.85], [-8.17, 10.46, 30.58], [-9.63, 13.1, 29.93], [-10.14, 11.08, 27.87], [-7.46, 11.77, 28.3], [-6.06, 9.34, 37.78], [-3.3, 9.86, 37.49], [-3.93, 8.3, 35.24], [-5.42, 10.88, 35.4], [-6.06, 9.33, 32.85], [-3.29, 9.85, 32.85], [-3.81, 8.21, 30.47], [-5.36, 10.86, 30.24], [-6.02, 9.28, 27.91], [-3.23, 9.69, 28.28], [-1.81, 7.27, 37.78], [0.95, 7.79, 37.49], [0.32, 6.23, 35.24], [-1.17, 8.81, 35.4], [-1.81, 7.26, 32.85], [0.96, 7.78, 32.85], [0.05, 6.1, 30.57], [-1.18, 8.95, 30.34], [-1.55, 7.3, 27.83], [1.6, 6.4, 28.55]], "largest_force_eV_per_A": 0.071}, "notes_on_the_results": {"warnings": ["The Fermi level has reached r²SCAN's own conduction band, whose carriers hold it back, so the barriers are less sure. The edges are read just behind the relaxed atoms.", "The joined cell has rearranged, moving an atom of Sb in InSbS₃ by 3.0 Å and an atom of Pd in LuPd by 1.6 Å, and another search could end elsewhere.", "The crystals have begun to react or mix, and the values include that. These atoms have lost at least half of their shortest bonds to their own crystal, and are bonded to the other: 2 Sb of InSbS₃ (from S to Pd), 1 S of InSbS₃ (from Sb to Lu) and 1 S of InSbS₃ (from In to Lu)."]}, "run_times": ["structure search with the learned potential PET-MAD and D3 (210 atoms): 634 s on 16 vCPUs (AMD EPYC).", "r²SCAN+rVV10 potentials and edges of a bulk crystal in our DFT code (20 atoms): 7 s on 16 vCPUs (Intel Xeon).", "HSE06 band edges of a bulk crystal in our DFT code (20 atoms): 15 s on 16 vCPUs (AMD EPYC).", "r²SCAN+rVV10 relaxation of a slab in our DFT code, 2 runs (210 atoms): 2,511 to 4,523 s each on 60 vCPUs (AMD EPYC, Intel Xeon).", "r²SCAN+rVV10 single point of a slab in our DFT code (210 atoms): 971 s on 60 vCPUs (AMD EPYC).", "r²SCAN+rVV10 relaxation of a slab in our DFT code (120 atoms): 194 s on 16 vCPUs (Intel Xeon).", "r²SCAN+rVV10 single point of a slab in our DFT code (120 atoms): 96 s on 16 vCPUs (AMD EPYC).", "r²SCAN+rVV10 relaxation of a slab in our DFT code (90 atoms): 381 s on 16 vCPUs (AMD EPYC).", "r²SCAN+rVV10 single point of a slab in our DFT code (90 atoms): 444 s on 16 vCPUs (Intel Xeon)."]}